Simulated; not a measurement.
{"material": "Fm-3m VH₂(110) on I4₁/amd HfSiO₄(100)", "family": "metals on semiconductors and insulators", "design": {"substrate": "HfSiO4", "film": "VH2", "fit": 1}, "method": "One abrupt interface between two stoichiometric slabs in vacuum, at 0 K, with the film strained to the substrate. Indices are on the axes of each space group's standard setting. Each crystal was relaxed beforehand in r²SCAN+rVV10 in VASP. The learned potential PET-MAD ranked its faces and endings, and with D3 chose the arrangement, and but for magnetic metals and some other magnets set the film's thinning and inner displacements and each slab's far face, which DFT holds as they are. r²SCAN+rVV10 in our DFT code (PAW, 480 eV, dipole correction) relaxed up to 6 Å on each side of the interface, and the same atoms of each slab alone, for up to three pairs of endings. The values are those of the pair with the highest work of separation less the cost of its two cuts, which is the potential's less what the bare slabs gain in DFT. Band edges are those of the unstrained bulk crystals in HSE06, plus any spin–orbit shift from r²SCAN in VASP, lined up by the atoms' potentials in each slab's middle, and followed to the interface along any field there.", "check_against_measurements": {"summary": "The barriers were compared with published measurements on 249 pairs, whatever face was measured and with a pair's two barriers related by its measured gap, and were 0.45 eV off for electrons and 0.53 for holes (root mean square), with the largest misses on wide gaps. Their differences between two substrates under one metal beat predicting none, though for electrons only narrowly without the gaps of over 5 eV, but those between two metals on one substrate didn't: they were 0.44 eV off against 0.38, though 70% of those measured at 0.2 eV or more had the right sign. The works were compared with those of 62 pairs, mostly from liquid drops on ceramics or glass and then raised by 28% (the median by which the solid metals' calculated surface energies exceed their liquids' measured surface tensions), and were 0.76 J/m² too high on average, most of all on nitrides, SiC and diamond, and their differences were worse than predicting none (1.04 against 0.54 J/m²). The dipole is unchecked. Where two metals' barriers were calculated to differ by 0.65 eV or more, the measured difference was typically a third of that, so a ranking of metals is the calculation's, and may not hold in real contacts. The 25 electron barriers that were calculated at 0.6 eV or less, with 1.5 eV or more for holes, were 0.5 eV too low on average. About a fifth of the library was added after this comparison: most of its magnets, ordered alloys and semimetals, every crystal of over 24 atoms, and those with Pr, Nd or a noble gas. Eleven electron barriers with those metals, seven of them Cr's, were then 0.77 eV off, or 0.43 without Cr on BN, which was 2.2 eV too low. Three more were stopped unfinished.", "properties": {"electron barrier": {"bar": "missed, with an error in a change of substrate of 0.63 eV, against a bar of 0.40 and 1.31 for predicting no change", "least_change_taken_as_resolved": "0.65 eV"}, "hole barrier": {"bar": "missed, with an error in a change of substrate of 0.80 eV, against a bar of 0.40 and 1.71 for predicting no change", "least_change_taken_as_resolved": "0.8 eV"}}, "failed": {"a barrier's change between two metals on one substrate": "an error of 0.44 eV, against a bar of 0.40 and 0.38 for predicting no change", "work of separation": "an error in a change of 1.04 J/m², against a bar of 0.45 and 0.54 for predicting no change"}}, "known_limit": "Against measurements of liquid metals on crystals with a gap, this method's works of separation did worse than predicting no change. They are those of ideal, clean faces, and can be many times the measured ones, above all on diamond, SiC and nitrides.", "warnings": ["VH₂ is taken to have no magnetic order, and so has no spin here, whether or not r²SCAN would give it a moment.", "Nothing tests how far the two crystals would react in time, or whether this interface could be grown. Other faces, endings or oxygen contents can give very different values."], "substrate": {"formula": "HfSiO4", "space_group": "I4_1/amd", "lattice_lengths_A": [6.557, 6.557, 5.963], "face": "(100)", "cells_in_the_ending": 1, "outer_planes_before_relaxing": "O₂, Hf₂Si₂O₄ at 1.2 Å, O₂ at 2.4 Å", "on_the_relaxed_bare_face": "each element's outermost atom lies at a depth of 0.0 Å for O, 1.1 Å for Si and 1.2 Å for Hf", "hse06_gap_eV": 7.29, "r2scan_rvv10_gap_without_spin_orbit_coupling_eV": 6.06, "spin_orbit_coupling_included": true, "bare_ionisation_energy_eV": 9.16, "bare_electron_affinity_eV": 1.87}, "film": {"formula": "VH2", "space_group": "Fm-3m", "lattice_lengths_A": [4.182, 4.182, 4.182], "face": "(110)", "cells_in_the_ending": 1, "outer_planes_before_relaxing": "VH₂, VH₂ at 1.5 Å, VH₂ at 3.0 Å", "on_the_relaxed_bare_face": "each element's outermost atom lies at a depth of 0.0 Å for H and 0.5 Å for V", "note": "The lattice lengths are the unstrained crystal's, and the bare levels the strained film's.", "bare_work_function_eV": 3.93}, "fit": "6 cells of VH₂(110) on 2 of HfSiO₄(100), with [1-10] along [001], in 78.2 Å² and 270 atoms; the film is strained by +4.5% and +0.8% in the plane and −1.8% along its normal", "values": {"electron_barrier_eV": 2.32, "hole_barrier_eV": 4.97, "work_of_separation_J_per_m2": 1.0, "shortest_distance_across_A": 1.94, "interface_dipole_eV": -0.25}, "standard_errors": {}, "definitions": {"electron_barrier_eV": "The substrate's conduction edge less the Fermi level.", "hole_barrier_eV": "The Fermi level less the substrate's valence edge.", "work_of_separation_J_per_m2": "The energy to part the interface into two relaxed slabs, with the film still strained.", "shortest_distance_across_A": "The shortest distance between an atom of the substrate and one of the film.", "interface_dipole_eV": "How far joining raises the film's levels against the substrate's, from where a common vacuum level puts them."}, "search": ["the learned potential PET-MAD, with D3's dispersion, relaxed 32 placings, and has a work of separation of 1.02 J/m² for this one", "HfSiO₄ ends, before relaxing and in one cell of its face, in O₂, Hf₂Si₂O₄ at 1.2 Å, O₂ at 2.4 Å", "VH₂ ends, before relaxing and in one cell of its face, in VH₂, VH₂ at 1.5 Å, VH₂ at 3.0 Å"], "other_endings": [], "bonding": "shortest distance across 1.94 Å (V–O, the film's atom first); contacts within 1.17 times their covalent radii and 0.7 Å of both atoms' shortest: V–O 5.1 per nm² at 1.94–2.25 Å, V–Hf 2.6 per nm² at 3.40–3.41 Å", "structure": {"cell_A": [[5.963, 0.0, 0.0], [0.0, 13.114, 0.0], [0.0, 0.0, 43.2]], "symbols": "O O Hf Hf Si Si O O O O O O O O Hf Hf Si Si O O O O O O O O Hf Hf Si Si O O O O O O O O Hf Hf Si Si O O O O O O O O Hf Hf Si Si O O O O O O O O Hf Hf Si Si O O O O O O O O Hf Hf Si Si O O O O O O O O Hf Hf Si Si O O O O O O O O Hf Hf Si Si O O O O O O O O Hf Hf Si Si O O O O O O O O Hf Hf Si Si O O O O O O O O Hf Hf Si Si O O O O O O V H H V H H V H H V H H V H H V H H V H H V H H V H H V H H V H H V H H V H H V H H V H H V H H V H H V H H V H H V H H V H H V H H V H H V H H V H H V H H V H H V H H V H H V H H V H H V H H V H H V H H V H H V H H V H H V H H V H H V H H V H H V H H", "substrate_atoms": 144, "positions_from_the_learned_potential_A": [[4.72, 3.28, 7.01], [5.71, 0.0, 7.01], [1.42, 13.11, 8.24], [3.05, 3.28, 8.24], [5.93, 3.28, 8.06], [4.51, 13.11, 8.06], [1.11, 2.09, 8.06], [3.36, 1.18, 8.06], [1.11, 4.46, 8.06], [3.36, 5.37, 8.06], [5.49, 13.11, 9.41], [4.95, 3.28, 9.41], [1.88, 6.56, 10.26], [2.59, 3.28, 10.26], [4.49, 3.28, 11.46], [5.94, 6.56, 11.46], [2.97, 6.56, 11.47], [1.5, 3.28, 11.47], [4.04, 5.34, 11.48], [0.43, 4.49, 11.48], [4.04, 1.21, 11.48], [0.43, 2.06, 11.48], [2.57, 3.28, 12.69], [1.9, 6.56, 12.69], [4.89, 3.28, 13.54], [5.55, 6.56, 13.54], [1.49, 6.56, 14.75], [2.98, 3.28, 14.75], [0.0, 3.28, 14.75], [4.47, 6.56, 14.75], [1.08, 2.07, 14.75], [3.4, 1.21, 14.75], [1.08, 4.49, 14.75], [3.4, 5.34, 14.75], [5.55, 0.0, 15.97], [4.89, 3.28, 15.97], [1.9, 6.56, 16.82], [2.57, 3.28, 16.82], [4.47, 3.28, 18.03], [0.0, 6.56, 18.03], [2.98, 6.56, 18.03], [1.49, 3.28, 18.03], [4.06, 5.34, 18.03], [0.41, 4.49, 18.03], [4.06, 1.21, 18.03], [0.41, 2.07, 18.03], [2.57, 3.28, 19.24], [1.9, 6.56, 19.24], [4.89, 3.28, 20.1], [5.55, 6.56, 20.1], [1.5, 6.56, 21.27], [2.97, 3.29, 21.27], [5.96, 3.28, 21.29], [4.48, 6.56, 21.3], [1.06, 2.06, 21.34], [3.41, 1.21, 21.34], [1.06, 4.5, 21.31], [3.4, 5.35, 21.31], [5.56, 13.09, 22.52], [4.87, 3.31, 22.52], [1.93, 6.56, 23.38], [2.54, 3.35, 23.38], [4.43, 3.26, 24.5], [0.04, 0.02, 24.5], [2.98, 0.02, 24.62], [1.49, 3.25, 24.63], [4.07, 5.34, 24.66], [0.39, 4.45, 24.71], [4.11, 1.19, 24.52], [0.35, 2.09, 24.53], [2.6, 3.02, 25.77], [1.87, 0.26, 25.76], [4.72, 9.83, 7.01], [5.71, 6.56, 7.01], [1.42, 6.56, 8.24], [3.05, 9.83, 8.24], [5.93, 9.83, 8.06], [4.51, 6.55, 8.06], [1.11, 8.65, 8.06], [3.36, 7.74, 8.06], [1.11, 11.02, 8.06], [3.36, 11.93, 8.06], [5.49, 6.56, 9.41], [4.95, 9.84, 9.41], [1.88, 13.11, 10.26], [2.59, 9.84, 10.26], [4.49, 9.84, 11.46], [5.94, 13.11, 11.46], [2.97, 13.11, 11.47], [1.5, 9.83, 11.47], [4.04, 11.9, 11.48], [0.43, 11.05, 11.48], [4.04, 7.77, 11.48], [0.43, 8.62, 11.48], [2.57, 9.84, 12.69], [1.9, 13.11, 12.69], [4.89, 9.84, 13.54], [5.55, 13.11, 13.54], [1.49, 13.11, 14.75], [2.98, 9.84, 14.75], [0.0, 9.84, 14.75], [4.47, 13.11, 14.75], [1.08, 8.62, 14.75], [3.4, 7.77, 14.75], [1.08, 11.05, 14.75], [3.4, 11.9, 14.75], [5.55, 6.56, 15.97], [4.89, 9.84, 15.97], [1.9, 13.11, 16.82], [2.57, 9.84, 16.82], [4.47, 9.84, 18.03], [0.0, 13.11, 18.03], [2.98, 13.11, 18.03], [1.49, 9.84, 18.03], [4.06, 11.9, 18.03], [0.41, 11.05, 18.03], [4.06, 7.77, 18.03], [0.41, 8.62, 18.03], [2.57, 9.84, 19.24], [1.9, 13.11, 19.24], [4.89, 9.84, 20.1], [5.55, 13.11, 20.1], [1.51, 13.11, 21.26], [2.97, 9.84, 21.27], [5.96, 9.84, 21.3], [4.47, 13.11, 21.29], [1.06, 8.62, 21.33], [3.41, 7.77, 21.33], [1.07, 11.04, 21.32], [3.41, 11.9, 21.31], [5.54, 6.54, 22.55], [4.89, 9.85, 22.55], [1.93, 13.04, 23.37], [2.55, 9.83, 23.38], [4.44, 9.85, 24.56], [0.03, 6.54, 24.55], [2.99, 6.55, 24.62], [1.48, 9.84, 24.62], [4.09, 11.94, 24.7], [0.4, 11.05, 24.67], [4.08, 7.75, 24.66], [0.39, 8.64, 24.66], [2.61, 9.88, 25.76], [1.86, 6.5, 25.77], [5.24, 10.37, 35.71], [0.77, 9.34, 36.19], [0.77, 7.02, 36.19], [0.76, 8.19, 34.74], [5.24, 7.25, 34.58], [5.24, 9.12, 34.58], [5.24, 10.37, 33.24], [0.77, 9.26, 33.23], [0.77, 7.1, 33.23], [0.77, 8.18, 31.81], [5.24, 7.1, 31.81], [5.24, 9.27, 31.81], [5.25, 10.38, 30.37], [0.8, 9.28, 30.38], [0.75, 7.08, 30.39], [0.77, 8.18, 28.9], [5.22, 7.25, 29.08], [5.25, 9.12, 29.08], [5.47, 10.36, 27.92], [0.87, 9.27, 27.46], [0.43, 7.06, 27.48], [5.24, 6.0, 35.71], [0.77, 4.97, 36.19], [0.77, 2.65, 36.19], [0.76, 3.81, 34.74], [5.24, 2.87, 34.58], [5.24, 4.75, 34.58], [5.24, 6.0, 33.24], [0.77, 4.89, 33.23], [0.77, 2.73, 33.23], [0.77, 3.81, 31.81], [5.24, 2.73, 31.81], [5.24, 4.9, 31.81], [5.22, 5.99, 30.37], [0.76, 4.9, 30.37], [0.79, 2.73, 30.35], [0.79, 3.83, 28.87], [5.25, 2.9, 29.08], [5.23, 4.74, 29.07], [4.98, 6.0, 27.93], [0.51, 4.93, 27.43], [0.64, 2.67, 27.4], [5.24, 1.62, 35.71], [0.77, 0.6, 36.19], [0.77, 11.39, 36.19], [0.76, 12.56, 34.74], [5.24, 11.62, 34.58], [5.24, 0.38, 34.58], [5.24, 1.63, 33.24], [0.77, 0.52, 33.23], [0.77, 11.48, 33.23], [0.77, 12.56, 31.81], [5.24, 11.47, 31.81], [5.24, 0.52, 31.81], [5.24, 1.63, 30.35], [0.78, 0.54, 30.37], [0.8, 11.46, 30.38], [0.8, 12.54, 28.9], [5.25, 11.62, 29.06], [5.24, 0.35, 29.08], [5.22, 1.62, 27.95], [0.6, 0.56, 27.5], [0.9, 11.44, 27.44], [2.26, 10.37, 35.71], [3.75, 9.34, 36.19], [3.75, 7.02, 36.19], [3.75, 8.19, 34.74], [2.26, 7.25, 34.58], [2.26, 9.12, 34.58], [2.26, 10.37, 33.24], [3.75, 9.26, 33.23], [3.75, 7.1, 33.23], [3.75, 8.18, 31.81], [2.26, 7.1, 31.81], [2.26, 9.27, 31.81], [2.27, 10.37, 30.39], [3.75, 9.29, 30.39], [3.71, 7.09, 30.38], [3.73, 8.19, 28.9], [2.23, 7.15, 28.97], [2.27, 9.22, 28.98], [2.55, 10.34, 27.69], [4.07, 9.3, 27.46], [3.64, 7.09, 27.46], [2.26, 6.0, 35.71], [3.75, 4.97, 36.19], [3.75, 2.65, 36.19], [3.75, 3.81, 34.74], [2.26, 2.87, 34.58], [2.26, 4.75, 34.58], [2.26, 6.0, 33.24], [3.75, 4.89, 33.23], [3.75, 2.73, 33.23], [3.75, 3.81, 31.81], [2.26, 2.73, 31.81], [2.26, 4.9, 31.81], [2.23, 6.0, 30.39], [3.71, 4.91, 30.38], [3.73, 2.72, 30.37], [3.72, 3.82, 28.89], [2.26, 2.76, 28.84], [2.23, 4.86, 28.97], [1.95, 6.02, 27.69], [3.6, 4.92, 27.43], [3.9, 2.7, 27.47], [2.26, 1.62, 35.71], [3.75, 0.6, 36.19], [3.75, 11.39, 36.19], [3.75, 12.56, 34.74], [2.26, 11.62, 34.58], [2.26, 0.38, 34.58], [2.26, 1.63, 33.24], [3.75, 0.52, 33.23], [3.75, 11.48, 33.23], [3.75, 12.56, 31.81], [2.26, 11.47, 31.81], [2.26, 0.52, 31.81], [2.25, 1.63, 30.29], [3.72, 0.53, 30.36], [3.75, 11.47, 30.37], [3.73, 12.55, 28.87], [2.29, 11.5, 28.97], [2.25, 0.49, 28.84], [2.24, 1.63, 27.43], [3.84, 0.57, 27.39], [4.0, 11.43, 27.42]], "relaxed_positions_A": [[4.72, 3.28, 7.01], [5.71, 0.0, 7.01], [1.42, 13.11, 8.24], [3.05, 3.28, 8.24], [5.93, 3.28, 8.06], [4.51, 13.11, 8.06], [1.11, 2.09, 8.06], [3.36, 1.18, 8.06], [1.11, 4.46, 8.06], [3.36, 5.37, 8.06], [5.49, 13.11, 9.41], [4.95, 3.28, 9.41], [1.88, 6.56, 10.26], [2.59, 3.28, 10.26], [4.49, 3.28, 11.46], [5.94, 6.56, 11.46], [2.97, 6.56, 11.47], [1.5, 3.28, 11.47], [4.04, 5.34, 11.48], [0.43, 4.49, 11.48], [4.04, 1.21, 11.48], [0.43, 2.06, 11.48], [2.57, 3.28, 12.69], [1.9, 6.56, 12.69], [4.89, 3.28, 13.54], [5.55, 6.56, 13.54], [1.49, 6.56, 14.75], [2.98, 3.28, 14.75], [0.0, 3.28, 14.75], [4.47, 6.56, 14.75], [1.08, 2.07, 14.75], [3.4, 1.21, 14.75], [1.08, 4.49, 14.75], [3.4, 5.34, 14.75], [5.55, 0.0, 15.97], [4.89, 3.28, 15.97], [1.9, 6.56, 16.82], [2.57, 3.28, 16.82], [4.47, 3.28, 18.03], [0.0, 6.56, 18.03], [2.98, 6.56, 18.03], [1.49, 3.28, 18.03], [4.06, 5.34, 18.03], [0.41, 4.49, 18.03], [4.06, 1.21, 18.03], [0.41, 2.07, 18.03], [2.57, 3.28, 19.24], [1.9, 6.56, 19.24], [4.89, 3.28, 20.1], [5.55, 6.56, 20.1], [1.5, 6.56, 21.32], [2.97, 3.29, 21.3], [5.96, 3.28, 21.31], [4.48, 6.56, 21.32], [1.07, 2.06, 21.32], [3.41, 1.21, 21.32], [1.07, 4.49, 21.3], [3.4, 5.35, 21.3], [5.57, 13.09, 22.51], [4.87, 3.3, 22.51], [1.94, 6.57, 23.38], [2.55, 3.34, 23.35], [4.44, 3.25, 24.54], [0.03, 0.02, 24.54], [2.98, 0.03, 24.6], [1.5, 3.24, 24.6], [4.09, 5.33, 24.62], [0.4, 4.45, 24.66], [4.11, 1.19, 24.47], [0.36, 2.08, 24.48], [2.61, 3.03, 25.74], [1.86, 0.24, 25.74], [4.72, 9.83, 7.01], [5.71, 6.56, 7.01], [1.42, 6.56, 8.24], [3.05, 9.83, 8.24], [5.93, 9.83, 8.06], [4.51, 6.55, 8.06], [1.11, 8.65, 8.06], [3.36, 7.74, 8.06], [1.11, 11.02, 8.06], [3.36, 11.93, 8.06], [5.49, 6.56, 9.41], [4.95, 9.84, 9.41], [1.88, 13.11, 10.26], [2.59, 9.84, 10.26], [4.49, 9.84, 11.46], [5.94, 13.11, 11.46], [2.97, 13.11, 11.47], [1.5, 9.83, 11.47], [4.04, 11.9, 11.48], [0.43, 11.05, 11.48], [4.04, 7.77, 11.48], [0.43, 8.62, 11.48], [2.57, 9.84, 12.69], [1.9, 13.11, 12.69], [4.89, 9.84, 13.54], [5.55, 13.11, 13.54], [1.49, 13.11, 14.75], [2.98, 9.84, 14.75], [0.0, 9.84, 14.75], [4.47, 13.11, 14.75], [1.08, 8.62, 14.75], [3.4, 7.77, 14.75], [1.08, 11.05, 14.75], [3.4, 11.9, 14.75], [5.55, 6.56, 15.97], [4.89, 9.84, 15.97], [1.9, 13.11, 16.82], [2.57, 9.84, 16.82], [4.47, 9.84, 18.03], [0.0, 13.11, 18.03], [2.98, 13.11, 18.03], [1.49, 9.84, 18.03], [4.06, 11.9, 18.03], [0.41, 11.05, 18.03], [4.06, 7.77, 18.03], [0.41, 8.62, 18.03], [2.57, 9.84, 19.24], [1.9, 13.11, 19.24], [4.89, 9.84, 20.1], [5.55, 13.11, 20.1], [1.5, 13.1, 21.3], [2.98, 9.83, 21.32], [5.95, 9.83, 21.32], [4.47, 13.11, 21.31], [1.06, 8.62, 21.32], [3.41, 7.77, 21.32], [1.07, 11.04, 21.3], [3.4, 11.9, 21.3], [5.55, 6.55, 22.55], [4.88, 9.84, 22.55], [1.93, 13.05, 23.35], [2.53, 9.82, 23.38], [4.43, 9.85, 24.64], [0.04, 6.54, 24.64], [3.01, 6.54, 24.61], [1.47, 9.85, 24.61], [4.07, 11.94, 24.66], [0.39, 11.06, 24.63], [4.08, 7.76, 24.67], [0.4, 8.63, 24.68], [2.59, 9.92, 25.76], [1.89, 6.47, 25.76], [5.23, 10.37, 35.76], [0.76, 9.35, 36.24], [0.76, 7.02, 36.24], [0.75, 8.19, 34.79], [5.22, 7.25, 34.63], [5.22, 9.13, 34.63], [5.22, 10.37, 33.28], [0.75, 9.27, 33.28], [0.75, 7.11, 33.28], [0.75, 8.19, 31.85], [5.23, 7.11, 31.85], [5.22, 9.27, 31.85], [5.22, 10.38, 30.39], [0.78, 9.29, 30.4], [0.76, 7.06, 30.43], [0.78, 8.14, 28.92], [5.19, 7.23, 29.09], [5.26, 9.15, 29.09], [5.37, 10.38, 27.87], [0.77, 9.25, 27.51], [0.21, 7.29, 27.24], [5.23, 6.0, 35.76], [0.76, 4.98, 36.24], [0.76, 2.65, 36.24], [0.75, 3.82, 34.79], [5.22, 2.88, 34.63], [5.22, 4.76, 34.63], [5.22, 6.0, 33.28], [0.75, 4.89, 33.28], [0.75, 2.74, 33.28], [0.75, 3.82, 31.85], [5.23, 2.73, 31.85], [5.22, 4.9, 31.85], [5.23, 5.99, 30.39], [0.76, 4.91, 30.4], [0.78, 2.72, 30.39], [0.76, 3.82, 28.91], [5.22, 2.92, 29.12], [5.19, 4.76, 29.09], [5.08, 6.0, 27.88], [0.39, 4.81, 27.31], [0.66, 2.66, 27.41], [5.23, 1.63, 35.76], [0.76, 0.61, 36.24], [0.76, 11.39, 36.24], [0.75, 12.56, 34.79], [5.22, 11.62, 34.63], [5.22, 0.38, 34.63], [5.22, 1.63, 33.28], [0.75, 0.52, 33.28], [0.75, 11.48, 33.28], [0.75, 12.56, 31.85], [5.23, 11.48, 31.85], [5.22, 0.53, 31.85], [5.23, 1.63, 30.38], [0.77, 0.55, 30.41], [0.77, 11.46, 30.4], [0.79, 12.56, 28.91], [5.26, 11.61, 29.09], [5.23, 0.35, 29.12], [5.22, 1.63, 28.0], [0.65, 0.6, 27.54], [0.81, 11.49, 27.47], [2.25, 10.37, 35.76], [3.74, 9.35, 36.24], [3.74, 7.02, 36.24], [3.73, 8.19, 34.79], [2.24, 7.25, 34.63], [2.24, 9.13, 34.63], [2.24, 10.37, 33.28], [3.73, 9.27, 33.28], [3.73, 7.11, 33.28], [3.74, 8.19, 31.85], [2.25, 7.11, 31.85], [2.24, 9.27, 31.85], [2.24, 10.39, 30.4], [3.73, 9.32, 30.43], [3.7, 7.09, 30.4], [3.71, 8.24, 28.92], [2.25, 7.13, 28.95], [2.24, 9.25, 28.95], [2.97, 10.26, 27.63], [4.27, 9.09, 27.24], [3.72, 7.13, 27.5], [2.25, 6.0, 35.76], [3.74, 4.98, 36.24], [3.74, 2.65, 36.24], [3.73, 3.82, 34.79], [2.24, 2.88, 34.63], [2.24, 4.76, 34.63], [2.24, 6.0, 33.28], [3.73, 4.89, 33.28], [3.73, 2.74, 33.28], [3.74, 3.82, 31.85], [2.25, 2.73, 31.85], [2.24, 4.9, 31.85], [2.25, 5.99, 30.4], [3.72, 4.91, 30.4], [3.71, 2.71, 30.41], [3.7, 3.81, 28.91], [2.22, 2.77, 28.86], [2.19, 4.91, 28.87], [1.52, 6.12, 27.63], [3.68, 4.89, 27.47], [3.84, 2.67, 27.54], [2.25, 1.63, 35.76], [3.74, 0.61, 36.24], [3.74, 11.39, 36.24], [3.73, 12.56, 34.79], [2.24, 11.62, 34.63], [2.24, 0.38, 34.63], [2.24, 1.63, 33.28], [3.73, 0.52, 33.28], [3.73, 11.48, 33.28], [3.74, 12.56, 31.85], [2.25, 11.48, 31.85], [2.24, 0.53, 31.85], [2.24, 1.63, 30.32], [3.71, 0.54, 30.39], [3.73, 11.47, 30.4], [3.73, 12.55, 28.91], [2.3, 11.46, 28.88], [2.27, 0.5, 28.86], [2.24, 1.63, 27.46], [3.83, 0.6, 27.41], [4.1, 11.57, 27.31]], "largest_force_eV_per_A": 0.067}, "run_times": ["structure search with the learned potential PET-MAD and D3 (270 atoms): 740 s on 16 vCPUs (AMD EPYC).", "r²SCAN+rVV10 potentials and edges of a bulk crystal in our DFT code (12 atoms): 7 s on 16 vCPUs (AMD EPYC).", "HSE06 band edges of a bulk crystal in our DFT code (12 atoms): 29 s on 16 vCPUs (Intel Xeon).", "r²SCAN+rVV10 relaxation of a slab in our DFT code, 3 runs (126 to 270 atoms): 169 to 2,373 s each on 16 vCPUs (AMD EPYC).", "r²SCAN+rVV10 single point of a slab in our DFT code (270 atoms): 611 s on 60 vCPUs (Intel Xeon).", "r²SCAN+rVV10 single point of a slab in our DFT code, 2 runs (126 to 144 atoms): 95 to 195 s each on 16 vCPUs (AMD EPYC)."]}